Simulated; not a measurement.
{"property": "local vibrational modes of a defect", "host": "4H-SiC", "formula": "SiC", "defect": "S on a site of C paired with a vacancy of C", "symbol": "S_C–v_C", "charge": "+2", "space_group_of_the_host": "P6_3mc", "series": ["Local modes of S on a site of C paired with another defect, in 4H-SiC", "Local modes of S_C–v_C in 4H-SiC, by charge", "Local modes of S_C–v_C(+2) across hosts"], "method": "Every value is calculated by DFT, and not measured, in the plane-wave PAW program VASP 6.6.1, and is in the meta-GGA r²SCAN unless it's under another method's name. The cell has 96 sites, on the lattice of r²SCAN in our DFT code, with one mean-value k-point, a cutoff of 500 eV and the PAW files C_GW_new, S_GW and Si. Its charge has a uniform background, and its forces no correction for that. Each run began with a rough one in PBEsol, from neutral atoms, whose mismatch in charge can set off a BRMIX warning there. The form and spin that it starts from were the lowest at this charge in HSE06, in a search of many sites, shapes and spins in our DFT code, on an earlier build, in which this charge is stable for some Fermi levels. That leaves out states whose carrier spreads into the host's bands. Such a search misses a lower form in about 4% of cases. r²SCAN relaxed that start, and moved the light atom (S#1) by ±0.02 Å along three axes. The other force constants began as the perfect supercell's in r²SCAN, with guessed springs for new bonds. Those that a local mode needs were then calculated, by further moves along it, until at least 95% of it lay along calculated moves. That analysis is by our own code. To compare methods, the screened hybrid HSE06 and the GGAs PBEsol and RPBE were each set to relax the defect in that cell, and to move one light atom there along its stiffest axis. All keep that one lattice. Each method's own would change its values. There is no dispersion term, spin–orbit coupling, temperature or zero-point expansion of the lattice.", "lab_check": "For modes of heavier atoms, r²SCAN passed a check against 45 measured lines in semiconductors, with none in an oxide. It found no mode for one. Its harmonic values of the rest were 2.0% off on average and 9% at worst, and its changes between defects in one host were 8% off, with the right sign in 269 of the 270 that were over 3%. HSE06 was about 2% off, and PBEsol and RPBE 3 to 4% too low. Over both H and heavier atoms, 45 isotope shifts were 4.6% off. Most of the measured lines were read in abstracts, reviews and tables, and no mode in a gap of the host's bands was among them.", "known_error": "In 95 defects in oxides, nitrides and other crystals with wide gaps, a cell of about twice this size changed local modes by 0.5% on average and 2.6% at most, but for one that relaxed otherwise. A 2×2×2 k-mesh changed those of about 120 defects by 0.2% on average and 3% at most. Harder PAW files at 950 eV changed 115 defects' modes by 0.5% on average and 7% at most. Moving every atom changed three defects' by at most 0.2%. A mode near a band's edge can count as local in one cell and not in another, and one can be missed if it's weakly localised, above all in a gap, or if it lies mostly on a displaced neighbour. Under 1,000 cm⁻¹ HSE06's values, which come from its forces, are now and then rough. ", "definitions": "A local mode here lies outside the perfect crystal's phonon bands (over 1% above their top, or in a gap and 2.5% clear of them), and has at least 30% of its kinetic energy on the light atoms and their neighbours. The defect's other atoms may have modes of their own, which are given apart, and only where they were calculated and lie over 2% above the bands. The point group is that of the atoms within about 3 Å of the defect, to 0.05 Å. Modes that it makes degenerate are given as one, at their mean, since the cell's shape and its k-points can split them, and can lower the point group too. Wavenumbers are harmonic unless they're called anharmonic, and are for each element's commonest isotope. Whether a mode shows in infrared absorption or Raman scattering isn't calculated. A light atom's force constants and own wavenumbers are with every other atom held, along its three principal axes, and aren't lines of a spectrum. Its quartiles are those of the wavenumbers among which its kinetic energy along that axis is shared once all atoms move. Inside the host's bands these are rough, since they rest mostly on the perfect crystal's force constants, and are no sharp lines. A small v is a vacancy.", "structure_in_r²SCAN": {"shape": "One S lies on a 4-fold site of C, with 4 Si at 2.17 to 2.38 Å. A 4-fold site of C is empty, 2.94 Å from the S. Of the host's other atoms, these have drawn together: Si–Si from 3.08 to 2.41 Å.", "point_group": "Cs", "atoms_Å": {"S#1": "0.000 0.000 0.000", "Si#2": "1.717 0.977 0.888", "Si#3": "-0.028 -2.025 0.821", "Si#4": "-1.776 0.978 0.838", "Si#5": "0.130 0.066 -2.380"}, "largest_force_left_eV/Å": 0.008}, "electrons_in_r²SCAN": {"net_spin_μB": 0, "least_gap_within_one_spin_at_the_k_point_eV": 1.5, "energies_of_other_net_spins_above_it_unrelaxed_eV": {"2 μB": 1.11}}, "top_of_the_host's_phonon_bands_in_r²SCAN": "956 cm⁻¹, from the force constants of a perfect cell of 160 sites. Those lack the long-range field of the longest longitudinal optical waves, which may lie higher, or in a gap. Without that field a gap among the optical bands can also close, and a mode in it then isn't listed.", "local_modes": "In r²SCAN none was found about S#1, whose motion is shared among the host's own modes, or only weakly localised.", "light_atoms_in_r²SCAN": [{"atom": "S#1", "neighbours_Å": {"Si#2": 2.166, "Si#3": 2.185, "Si#4": 2.194, "Si#5": 2.384}, "principal_axes": [{"axis": "0.78 0.59 0.21", "force_constant_eV/Å²": 19.4, "own_wavenumber_cm⁻¹": 406, "quartiles_cm⁻¹": [280, 370, 510]}, {"axis": "-0.60 0.80 -0.05", "force_constant_eV/Å²": 19.0, "own_wavenumber_cm⁻¹": 402, "quartiles_cm⁻¹": [280, 400, 500]}, {"axis": "0.20 0.09 -0.98", "force_constant_eV/Å²": 13.4, "own_wavenumber_cm⁻¹": 338, "quartiles_cm⁻¹": [240, 320, 370]}]}], "own_wavenumber_of_S#1_along_its_stiffest_axis": {"by_method_cm⁻¹": {"r²SCAN": 406, "HSE06": 405, "PBEsol": 391, "RPBE": 397}, "methods'_range_as_%_of_their_mean": 3.8}, "bonds_by_method_Å": {"mean from S#1 to Si#2, Si#3 and Si#4": {"r²SCAN": 2.182, "HSE06": 2.186, "PBEsol": 2.188, "RPBE": 2.187}}, "host_crystal": {"primitive_cell_Å": ["3.0779 0.0000 0.0000", "-1.5390 2.6655 0.0000", "0.0000 0.0000 10.0772"], "supercell_matrices": {"96 sites": [[4, 2, 0], [-2, 2, 0], [1, 2, 1]]}}, "run_times": ["r²SCAN relaxation, force constants and local modes, in VASP, in the small cell (95 atoms): 591 s on 16 vCPUs (AMD EPYC).", "HSE06 relaxation and displacements, in VASP, in the small cell (95 atoms): 918 s on 32 vCPUs (AMD EPYC).", "PBEsol relaxation and displacements, in VASP, in the small cell (95 atoms): 119 s on 16 vCPUs (Intel Xeon).", "RPBE relaxation and displacements, in VASP, in the small cell (95 atoms): 230 s on 16 vCPUs (AMD EPYC).", "r²SCAN single point at another spin, in VASP, in the small cell (95 atoms): 76 s on 16 vCPUs (AMD EPYC)."]}